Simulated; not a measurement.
{"formula": "TlPb4Sb3O13", "space_group": "R3m", "property": "Bader charges", "method": {"name": "r²SCAN, with Bader's analysis of the density", "program": "our DFT code", "known_error": "In our tests on over 100 crystals, our DFT code's and VASP's mean charges of an element differed by 0.01 e in the median, and by about 0.3 e at most, in perchlorates, where our DFT code's match a calculation with all the electrons."}, "notes": ["Sites are numbered by element in the order of the structure's list, and are given only where an element's atoms differ by 0.05 e or more.", "A Bader charge is not an oxidation state: in a salt it's usually smaller, and in an alloy it also counts how the atoms share the space.", "Our own script averages the atoms' charges, and gives any maximum of the density on a bond between two like atoms of a non-metal or metalloid to those atoms.", "The values leave out spin–orbit coupling.", "The remaining notes are on the crystal's structure and ground state.", "The gap in r²SCAN is typically 20 to 30% too narrow, by our tests.", "With spin–orbit coupling a gap in r²SCAN is usually too narrow, so it needn't be nearer the real one than the gap without."], "values": {"mean_charges_e": {"Tl": 1.7, "Pb": 1.39, "Sb": 3.09, "O": -1.27}, "charges_of_unlike_sites_e": {"O1": -1.2, "O2": -1.31, "O3": -1.24, "O4": -1.24, "O5": -1.32}, "mean_basin_volumes_Å3": {"Tl": 15.4, "Pb": 21.8, "Sb": 9.0, "O": 13.5}}, "structure": {"cell": {"a": 7.558, "c": 18.533}, "sites": [["Tl", "3a", 0, 0, -0.0001], ["Pb", "3a", 0, 0, 0.4975], ["Pb", "9b", 0.1677, 0.8323, 0.3343], ["Sb", "9b", 0.1663, 0.8337, 0.8337], ["O", "3a", 0, 0, 0.6197], ["O", "9b", 0.1311, 0.8689, 0.1819], ["O", "9b", 0.147, 0.853, 0.9381], ["O", "9b", 0.1839, 0.8161, 0.7283], ["O", "9b", 0.203, 0.797, 0.4858]], "relaxed_in": "r²SCAN", "starting_structure": "a guess, made by putting other elements into another crystal's structure, and relaxing or resizing it with learned potentials"}, "ground_state": {"method": "r²SCAN", "program": "our DFT code", "energy_above_hull_meV_per_atom": 0, "magnetic_order": "none"}, "run_times": {"this_property": ["Our DFT code, r²SCAN single point with Bader charges (21 atoms, 5×5×5 k-mesh): 67 s on 4 vCPUs (Intel Xeon)."]}}